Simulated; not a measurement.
{"material": "Fm-3m Pt(110) on C2/c VS₄(11-1)", "family": "metals on semiconductors and insulators", "design": {"substrate": "VS4", "film": "Pt", "fit": 1}, "method": "One abrupt interface between two stoichiometric slabs in vacuum, at 0 K, with the film strained to the substrate. Indices are on the axes of each space group's standard setting. Each crystal was relaxed beforehand in r²SCAN+rVV10 in VASP. The learned potential PET-MAD ranked its faces and endings, and with D3 chose the arrangement, and but for magnetic metals and some other magnets set the film's thinning and inner displacements and each slab's far face, which DFT holds as they are. r²SCAN+rVV10 in our DFT code (PAW, 480 eV, dipole correction) relaxed up to 6 Å on each side of the interface, and the same atoms of each slab alone, for up to three pairs of endings. The values are those of the pair with the highest work of separation less the cost of its two cuts, which is the potential's less what the bare slabs gain in DFT. Band edges are those of the unstrained bulk crystals in HSE06, plus any spin–orbit shift from r²SCAN in VASP, lined up by the atoms' potentials in each slab's middle, and followed to the interface along any field there.", "check_against_measurements": {"summary": "The barriers were compared with published measurements on 249 pairs, whatever face was measured and with a pair's two barriers related by its measured gap, and were 0.45 eV off for electrons and 0.53 for holes (root mean square), with the largest misses on wide gaps. Their differences between two substrates under one metal beat predicting none, though for electrons only narrowly without the gaps of over 5 eV, but those between two metals on one substrate didn't: they were 0.44 eV off against 0.38, though 70% of those measured at 0.2 eV or more had the right sign. The works were compared with those of 62 pairs, mostly from liquid drops on ceramics or glass and then raised by 28% (the median by which the solid metals' calculated surface energies exceed their liquids' measured surface tensions), and were 0.76 J/m² too high on average, most of all on nitrides, SiC and diamond, and their differences were worse than predicting none (1.04 against 0.54 J/m²). The dipole is unchecked. Where two metals' barriers were calculated to differ by 0.65 eV or more, the measured difference was typically a third of that, so a ranking of metals is the calculation's, and may not hold in real contacts. The 25 electron barriers that were calculated at 0.6 eV or less, with 1.5 eV or more for holes, were 0.5 eV too low on average. About a fifth of the library was added after this comparison: most of its magnets, ordered alloys and semimetals, every crystal of over 24 atoms, and those with Pr, Nd or a noble gas. Eleven electron barriers with those metals, seven of them Cr's, were then 0.77 eV off, or 0.43 without Cr on BN, which was 2.2 eV too low. Three more were stopped unfinished.", "properties": {"electron barrier": {"bar": "missed, with an error in a change of substrate of 0.63 eV, against a bar of 0.40 and 1.31 for predicting no change", "least_change_taken_as_resolved": "0.65 eV"}, "hole barrier": {"bar": "missed, with an error in a change of substrate of 0.80 eV, against a bar of 0.40 and 1.71 for predicting no change", "least_change_taken_as_resolved": "0.8 eV"}}, "failed": {"a barrier's change between two metals on one substrate": "an error of 0.44 eV, against a bar of 0.40 and 0.38 for predicting no change", "work of separation": "an error in a change of 1.04 J/m², against a bar of 0.45 and 0.54 for predicting no change"}}, "known_limit": "Against measurements of liquid metals on crystals with a gap, this method's works of separation did worse than predicting no change. They are those of ideal, clean faces, and can be many times the measured ones, above all on diamond, SiC and nitrides.", "warnings": ["Nothing tests how far the two crystals would react in time, or whether this interface could be grown. Other faces, endings or oxygen contents can give very different values."], "caution": "Some of these results are doubtful; see the notes after them.", "substrate": {"formula": "VS4", "space_group": "C2/c", "lattice_lengths_A": [12.632, 10.431, 6.786], "face": "(11-1)", "cells_in_the_ending": 1, "outer_planes_before_relaxing": "S₃, S₂ at 0.6 Å, S₃ at 1.1 Å, V₄ at 1.9 Å", "on_the_relaxed_bare_face": "each element's outermost atom lies at a depth of 0.0 Å for S and 1.9 Å for V", "hse06_gap_eV": 1.56, "r2scan_rvv10_gap_without_spin_orbit_coupling_eV": 1.04, "spin_orbit_coupling_included": false, "bare_ionisation_energy_eV": 5.35, "bare_electron_affinity_eV": 3.8}, "film": {"formula": "Pt", "space_group": "Fm-3m", "lattice_lengths_A": [3.935, 3.935, 3.935], "face": "(110)", "cells_in_the_ending": 1, "outer_planes_before_relaxing": "Pt, Pt at 1.4 Å, Pt at 2.8 Å", "note": "The lattice lengths are the unstrained crystal's, and the bare levels the strained film's.", "bare_work_function_eV": 5.47}, "fit": "7 cells of Pt(110) on 1 of VS₄(11-1), with [1-14] along [1-10], in 73.8 Å² and 143 atoms; the film is strained by +1.1% and −4.7% in the plane and +3.6% along its normal", "values": {"electron_barrier_eV": 1.0, "hole_barrier_eV": 0.56, "work_of_separation_J_per_m2": 1.89, "shortest_distance_across_A": 2.19, "interface_dipole_eV": 0.68}, "standard_errors": {}, "definitions": {"electron_barrier_eV": "The substrate's conduction edge less the Fermi level.", "hole_barrier_eV": "The Fermi level less the substrate's valence edge.", "work_of_separation_J_per_m2": "The energy to part the interface into two relaxed slabs, with the film still strained.", "shortest_distance_across_A": "The shortest distance between an atom of the substrate and one of the film.", "interface_dipole_eV": "How far joining raises the film's levels against the substrate's, from where a common vacuum level puts them."}, "search": ["the learned potential PET-MAD, with D3's dispersion, relaxed 32 placings, and has a work of separation of 1.88 J/m² for this one", "VS₄ ends, before relaxing and in one cell of its face, in S₃, S₂ at 0.6 Å, S₃ at 1.1 Å, V₄ at 1.9 Å"], "other_endings": [], "bonding": "shortest distance across 2.19 Å (Pt–S, the film's atom first); contacts within 1.17 times their covalent radii and 0.7 Å of both atoms' shortest: Pt–S 12.2 per nm² at 2.19–2.39 Å", "structure": {"cell_A": [[8.191, 0.0, 0.0], [0.386, 9.016, 0.0], [0.0, 0.0, 48.0]], "symbols": "S S S S S S S S V V V V S S S S S S S S S S S S S S S S V V V V S S S S S S S S S S S S S S S S V V V V S S S S S S S S S S S S S S S S V V V V S S S S S S S S Pt Pt Pt Pt Pt Pt Pt Pt Pt Pt Pt Pt Pt Pt Pt Pt Pt Pt Pt Pt Pt Pt Pt Pt Pt Pt Pt Pt Pt Pt Pt Pt Pt Pt Pt Pt Pt Pt Pt Pt Pt Pt Pt Pt Pt Pt Pt Pt Pt Pt Pt Pt Pt Pt Pt Pt Pt Pt Pt Pt Pt Pt Pt", "substrate_atoms": 80, "positions_from_the_learned_potential_A": [[8.23, 4.47, 7.25], [1.7, 1.77, 7.25], [4.49, 8.75, 7.28], [3.17, 3.03, 7.83], [5.24, 5.63, 7.89], [7.13, 3.15, 8.32], [3.03, 7.84, 8.35], [7.68, 7.79, 8.36], [7.26, 5.57, 9.12], [1.18, 3.15, 9.11], [2.95, 1.05, 9.13], [5.44, 7.63, 9.14], [5.03, 5.41, 9.9], [1.48, 5.37, 9.9], [5.19, 1.03, 9.92], [7.47, 7.57, 10.36], [0.95, 1.18, 10.41], [8.23, 4.45, 10.98], [2.45, 2.43, 10.98], [4.46, 8.75, 11.0], [1.91, 7.7, 12.79], [3.53, 5.01, 12.8], [5.95, 3.01, 12.81], [5.02, 6.27, 13.34], [7.11, 8.91, 13.4], [0.79, 6.42, 13.87], [4.52, 2.08, 13.88], [0.98, 2.04, 13.92], [0.93, 8.84, 14.65], [3.04, 6.4, 14.65], [4.82, 4.32, 14.66], [6.93, 1.88, 14.67], [6.88, 8.68, 15.4], [3.34, 8.64, 15.43], [7.07, 4.29, 15.44], [0.75, 1.81, 15.92], [2.84, 4.45, 15.98], [1.91, 7.71, 16.51], [4.33, 5.71, 16.52], [5.95, 3.01, 16.53], [3.46, 1.95, 18.42], [5.47, 8.28, 18.43], [7.89, 6.27, 18.43], [6.57, 0.52, 18.97], [0.47, 3.16, 19.02], [2.34, 0.67, 19.5], [6.46, 5.34, 19.51], [2.92, 5.31, 19.54], [2.48, 3.09, 20.28], [4.59, 0.65, 20.28], [6.76, 7.58, 20.29], [0.67, 5.15, 20.29], [0.24, 2.93, 21.02], [4.89, 2.89, 21.06], [0.82, 7.56, 21.07], [2.68, 5.08, 21.54], [4.78, 7.71, 21.6], [3.46, 1.96, 22.14], [6.27, 8.97, 22.14], [7.89, 6.28, 22.15], [5.52, 5.51, 24.18], [6.85, 2.61, 24.09], [0.89, 0.5, 24.22], [0.2, 3.69, 24.87], [1.99, 6.38, 24.62], [4.2, 4.12, 24.87], [7.96, 8.55, 25.16], [4.23, 8.56, 24.89], [4.01, 6.46, 25.71], [6.34, 3.93, 25.99], [7.86, 1.72, 26.06], [2.15, 8.31, 26.01], [1.88, 6.0, 26.62], [7.03, 6.17, 27.29], [2.03, 1.67, 26.82], [4.09, 8.1, 27.36], [5.51, 1.85, 26.82], [5.15, 5.32, 27.43], [7.48, 3.12, 27.88], [0.18, 0.1, 27.86], [6.97, 8.8, 40.75], [7.84, 1.71, 39.46], [5.52, 2.35, 37.97], [7.84, 1.71, 36.51], [6.97, 8.79, 35.09], [7.84, 1.71, 33.67], [6.96, 8.8, 32.23], [7.86, 1.7, 30.87], [7.07, 8.76, 29.36], [1.96, 1.07, 40.75], [3.22, 3.0, 39.46], [0.9, 3.64, 37.97], [3.21, 3.0, 36.51], [1.96, 1.07, 35.09], [3.22, 2.98, 33.63], [2.02, 1.07, 32.14], [3.18, 2.93, 30.57], [1.82, 1.11, 29.11], [5.53, 2.36, 40.75], [6.78, 4.29, 39.46], [4.46, 4.93, 37.97], [6.78, 4.29, 36.51], [5.53, 2.35, 35.09], [6.75, 4.28, 33.64], [5.47, 2.35, 32.13], [6.74, 4.27, 30.81], [5.71, 2.31, 29.11], [0.9, 3.64, 40.75], [2.15, 5.58, 39.46], [8.03, 6.22, 37.97], [2.15, 5.57, 36.51], [0.9, 3.64, 35.09], [2.16, 5.56, 33.64], [0.92, 3.63, 32.22], [2.12, 5.55, 30.72], [0.87, 3.69, 29.35], [4.47, 4.93, 40.75], [5.72, 6.86, 39.46], [3.4, 7.51, 37.97], [5.72, 6.86, 36.51], [4.47, 4.93, 35.09], [5.7, 6.87, 33.65], [4.43, 4.92, 32.17], [5.72, 6.93, 30.76], [4.43, 4.96, 29.47], [8.03, 6.22, 40.75], [1.1, 8.15, 39.46], [6.97, 8.79, 37.97], [1.09, 8.15, 36.51], [8.03, 6.22, 35.09], [1.12, 8.15, 33.64], [8.02, 6.22, 32.19], [1.14, 8.14, 30.8], [8.0, 6.2, 29.37], [3.41, 7.51, 40.75], [4.27, 0.42, 39.46], [1.96, 1.07, 37.97], [4.27, 0.42, 36.51], [3.41, 7.51, 35.09], [4.27, 0.44, 33.63], [3.42, 7.52, 32.18], [4.32, 0.51, 30.58], [3.41, 7.55, 29.43]], "relaxed_positions_A": [[8.23, 4.47, 7.25], [1.7, 1.77, 7.25], [4.49, 8.75, 7.28], [3.17, 3.03, 7.83], [5.24, 5.63, 7.89], [7.13, 3.15, 8.32], [3.03, 7.84, 8.35], [7.68, 7.79, 8.36], [7.26, 5.57, 9.12], [1.18, 3.15, 9.11], [2.95, 1.05, 9.13], [5.44, 7.63, 9.14], [5.03, 5.41, 9.9], [1.48, 5.37, 9.9], [5.19, 1.03, 9.92], [7.47, 7.57, 10.36], [0.95, 1.18, 10.41], [8.23, 4.45, 10.98], [2.45, 2.43, 10.98], [4.46, 8.75, 11.0], [1.91, 7.7, 12.79], [3.53, 5.01, 12.8], [5.95, 3.01, 12.81], [5.02, 6.27, 13.34], [7.11, 8.91, 13.4], [0.79, 6.42, 13.87], [4.52, 2.08, 13.88], [0.98, 2.04, 13.92], [0.93, 8.84, 14.65], [3.04, 6.4, 14.65], [4.82, 4.32, 14.66], [6.93, 1.88, 14.67], [6.88, 8.68, 15.4], [3.34, 8.64, 15.43], [7.07, 4.29, 15.44], [0.75, 1.81, 15.92], [2.84, 4.45, 15.98], [1.91, 7.71, 16.51], [4.33, 5.71, 16.52], [5.95, 3.01, 16.53], [3.46, 1.95, 18.42], [5.47, 8.28, 18.43], [7.89, 6.27, 18.43], [6.57, 0.52, 18.97], [0.47, 3.16, 19.02], [2.34, 0.67, 19.5], [6.46, 5.34, 19.51], [2.92, 5.31, 19.54], [2.48, 3.09, 20.28], [4.59, 0.65, 20.28], [6.76, 7.58, 20.29], [0.67, 5.15, 20.29], [0.24, 2.93, 21.02], [4.89, 2.89, 21.06], [0.82, 7.56, 21.07], [2.68, 5.08, 21.54], [4.78, 7.71, 21.6], [3.46, 1.96, 22.14], [6.27, 8.97, 22.14], [7.89, 6.28, 22.15], [5.61, 5.61, 24.34], [6.88, 2.66, 24.17], [0.83, 0.5, 24.19], [0.25, 3.7, 24.93], [1.96, 6.45, 24.69], [4.23, 4.23, 24.91], [7.91, 8.54, 25.15], [4.17, 8.57, 24.86], [3.97, 6.56, 25.78], [6.38, 3.97, 26.06], [7.94, 1.66, 26.1], [2.06, 8.42, 26.06], [1.84, 6.09, 26.69], [7.01, 6.13, 27.35], [2.06, 1.75, 26.9], [4.01, 8.14, 27.47], [5.54, 1.84, 26.86], [5.1, 5.29, 27.48], [7.5, 3.1, 27.93], [0.18, 0.09, 27.93], [6.97, 8.79, 40.81], [7.84, 1.71, 39.52], [5.52, 2.35, 38.02], [7.84, 1.7, 36.57], [6.97, 8.79, 35.14], [7.84, 1.7, 33.73], [6.98, 8.8, 32.29], [7.85, 1.69, 30.91], [7.06, 8.74, 29.39], [1.96, 1.06, 40.81], [3.21, 2.99, 39.52], [0.9, 3.64, 38.02], [3.21, 2.99, 36.57], [1.96, 1.06, 35.14], [3.21, 2.98, 33.68], [2.03, 1.06, 32.2], [3.19, 2.91, 30.65], [1.81, 1.11, 29.19], [5.53, 2.35, 40.81], [6.78, 4.28, 39.52], [4.46, 4.92, 38.02], [6.78, 4.28, 36.57], [5.53, 2.35, 35.14], [6.76, 4.27, 33.7], [5.48, 2.33, 32.21], [6.75, 4.25, 30.87], [5.73, 2.29, 29.17], [0.9, 3.64, 40.81], [2.15, 5.57, 39.52], [8.03, 6.21, 38.02], [2.15, 5.57, 36.57], [0.9, 3.64, 35.14], [2.16, 5.55, 33.69], [0.9, 3.62, 32.28], [2.12, 5.54, 30.8], [0.86, 3.68, 29.42], [4.47, 4.93, 40.81], [5.72, 6.86, 39.52], [3.4, 7.5, 38.02], [5.72, 6.86, 36.57], [4.47, 4.92, 35.14], [5.71, 6.87, 33.71], [4.44, 4.91, 32.24], [5.74, 6.9, 30.84], [4.46, 4.93, 29.55], [8.03, 6.22, 40.81], [1.1, 8.15, 39.52], [6.97, 8.79, 38.02], [1.09, 8.14, 36.57], [8.03, 6.21, 35.14], [1.12, 8.15, 33.69], [8.02, 6.21, 32.26], [1.13, 8.13, 30.86], [8.0, 6.18, 29.41], [3.41, 7.5, 40.81], [4.27, 0.42, 39.52], [1.96, 1.06, 38.02], [4.27, 0.42, 36.57], [3.41, 7.5, 35.14], [4.27, 0.43, 33.69], [3.43, 7.51, 32.25], [4.35, 0.47, 30.67], [3.41, 7.53, 29.52]], "largest_force_eV_per_A": 0.067}, "notes_on_the_results": {"warnings": ["The crystals have begun to react or mix, and the values include that. These atoms have lost at least half of their shortest bonds to their own crystal, and are bonded to the other: 3 S of VS₄ (from S to Pt)."]}, "run_times": ["structure search with the learned potential PET-MAD and D3 (143 atoms): 306 s on 16 vCPUs (AMD EPYC).", "r²SCAN+rVV10 potentials and edges of a bulk crystal in our DFT code (20 atoms): 10 s on 16 vCPUs (AMD EPYC).", "HSE06 band edges of a bulk crystal in our DFT code (20 atoms): 15 s on 16 vCPUs (AMD EPYC).", "r²SCAN+rVV10 relaxation of a slab in our DFT code, 3 runs (63 to 143 atoms): 31 to 725 s each on 16 vCPUs (AMD EPYC, Intel Xeon).", "r²SCAN+rVV10 single point of a slab in our DFT code, 3 runs (63 to 143 atoms): 32 to 653 s each on 16 vCPUs (AMD EPYC)."]}